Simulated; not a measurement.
{"property": "nucleation of a metal on a surface: a small cluster, flat against heaped", "metal": "Mn", "atoms": 2, "substrate": "Mo(110)", "series": ["Mn clusters on Mo(110), by the number of atoms", "Clusters of 2 atoms on Mo(110), by the metal", "Clusters of 2 Mn atoms, by the substrate"], "slab": "The slab was cut from the bulk crystal, and its lowest 48 atoms are held. Its cell has 96 atoms.", "method": "Plane-wave PAW DFT, with a dipole correction, a 3×3 k-mesh and 0.15 eV of Gaussian smearing, from which the energies are extrapolated to none. r²SCAN+rVV10 (cutoff 510 eV) chose the structures. RPBE (420 eV) and PBEsol (420 eV) relaxed those again wherever they give a value, with no wider search. Each of these has its own lattice constant. In the DFT code each final energy had a search for lower electronic states with collinear spins, which doesn't try every magnetic order. There is no spin–orbit, zero-point or thermal term, and no vibrations were calculated. The free atom is in each method's lowest state, which needn't be the real atom's.", "search": "The learned potentials PET-MAD-S v1.6.0 and PET-OMat-S v1.0.0 (with D3) relaxed 200 random, grown and altered starts, and any that split or came within 4.3 Å of its periodic image was dropped. r²SCAN+rVV10 at 450 eV on a 2×2 k-mesh shifted off Γ began to relax 6 of their low structures, and went on with 6, of which 3 had the full settings. A potential also chose some of the relaxations' steps, but every structure here ends on DFT's own forces (at most 0.06 eV/Å, or 0.08 in the other relaxed methods).", "definitions": "A cluster is heaped if an atom sits on top of others, or stands over 1.2 Å above one and clearly further from the slab, so an upright one counts. Any other is called flat, and can be tilted, puckered or even three-dimensional. Either may be a saddle. One under which a bond of the slab has parted counts apart, as reacted. Reactions, alloying and defects weren't searched for. But for their difference, the energies are of the lower of flat and heaped, and a positive binding is a gain.", "known_errors": "This method missed our own marks against measurements. In r²SCAN+rVV10, dimers' binding on metals had a median error of 47% (0.09 eV; always guessing the measured median gives 34%), too strong in 6 of 14, with the right sign in 10 of 11 changes over 0.1 eV. Lone atoms' binding, nearly all on metals, had a median error of 26% (0.53 eV; always guessing the measured median gives 15%), too strong in 21 of 26, with the right sign in 48 of 62 changes over 0.1 eV. Whether the flat cluster of six is the lower gave the observed wetting in 50 of 59 pairs, and wrongly said 'wets' in 9 and 'does not wet' in 0, while guessing that metals alone are wetted gets 50. No nitride, silica or passivated face was among these. A search of twice the effort from another seed, on 25 random pairs of this sort, ended over 0.1 eV lower for 8 of 129 structures and as much higher for 1 (by at most 1.2 eV, or 11% of that one's binding against free atoms). It found 6 forms that the first hadn't, and missed 3. With a denser mesh (and a metal one layer thicker) or a wider sheet, the binding per atom of 12 clusters of four against free atoms moved by at most 0.09 eV (2%). Heaped less flat moved by at most 0.11 eV (10% of its mean size), but for one case whose new search missed the lowest heap, by 2.0 eV.", "energies_eV": {"binding per atom, against lone adatoms": {"r²SCAN+rVV10": 0.09, "RPBE": 0.11, "PBEsol": 0.19}, "binding of the last atom, against a lone adatom": {"r²SCAN+rVV10": 0.19, "RPBE": 0.22, "PBEsol": 0.37}, "binding per atom, against free atoms": {"r²SCAN+rVV10": 3.41, "RPBE": 2.96, "PBEsol": 3.89}}, "agreement_on_the_sign": {"binding per atom, against lone adatoms": "all 3 methods agree"}, "forms_not_found": {"heaped": "Of the heaped structures that r²SCAN+rVV10 followed, 2 became flat."}, "structures_in_r²SCAN+rVV10": {"surface_cell_ang": [[10.89, -7.7], [7.26, 10.27]], "flat": {"shape": "a line", "raised_atoms": 0, "distances_between_neighbours_ang": [2.85], "each_atom's_nearest_in_the_slab_ang": ["Mo 2.59, Mo 2.62", "Mo 2.59, Mo 2.62"], "heights_over_the_clean_slab's_highest_atom_but_H_ang": [2.07, 2.07], "largest_move_of_a_slab_atom_but_H_ang": 0.09, "bader_charge_e": 0.38, "atoms'_Hirshfeld_moments_muB": [4.3, 4.3], "moment_of_the_cell_muB": 7.5, "work_function_eV": 4.34, "binding_within_the_cluster_lifted_off_and_frozen_eV": 0.48, "binding_of_that_frozen_cluster_to_the_slab_eV": 6.34, "distance_to_its_periodic_image_ang": 11.0, "atoms_from_its_middle_ang": ["Mn 1.42 0.07 0.00", "Mn -1.42 -0.07 0.00"], "nearest_slab_atoms_ang": ["Mo 2.31 1.32 -2.08", "Mo -2.31 -1.32 -2.08", "Mo -0.42 1.31 -1.99", "Mo 0.42 -1.31 -1.99", "Mo 3.16 -1.27 -2.02", "Mo -3.16 1.27 -2.02"]}}, "lone_adatom": {"binding_against_the_free_atom_eV": {"r²SCAN+rVV10": 3.31, "RPBE": 2.85, "PBEsol": 3.7}, "in_r²SCAN+rVV10": {"each_atom's_nearest_in_the_slab_ang": ["Mo 2.61, Mo 2.62, Mo 2.99, Mo 2.99"], "heights_over_the_clean_slab's_highest_atom_but_H_ang": [2.07], "largest_move_of_a_slab_atom_but_H_ang": 0.05, "bader_charge_e": 0.24, "atoms'_Hirshfeld_moments_muB": [4.4], "moment_of_the_cell_muB": 3.6, "work_function_eV": 4.46}}, "free_atom's_unpaired_electrons": {"r²SCAN+rVV10": 5.0, "RPBE": 5.0, "PBEsol": 5.0}, "clean_slab_in_r²SCAN+rVV10": {"work_function_eV": 4.75}, "run_times": ["search for a cluster's structures on the learned potential PET-MAD-S v1.6.0, 2 runs (97 to 98 atoms): 143 to 475 s each on 8 vCPUs (AMD EPYC).", "search for a cluster's structures on the learned potential PET-OMat-S v1.0.0, 2 runs (97 to 98 atoms): 171 to 235 s each on 8 vCPUs (AMD EPYC).", "r²SCAN+rVV10 points of a first look at a cluster (first steps chosen on PET-MAD-S v1.6.0, corrected to them), in the DFT code, 3 runs (97 to 98 atoms): 417 to 1,233 s each on 16 vCPUs (AMD EPYC, Intel Xeon).", "r²SCAN+rVV10 points of a first look at a cluster (first steps chosen on PET-OMat-S v1.0.0, corrected to them), in the DFT code, 5 runs (97 to 98 atoms): 549 to 901 s each on 16 vCPUs (AMD EPYC 9755, Intel Xeon, Intel Xeon Platinum 8488C).", "r²SCAN+rVV10 points that relax a cluster (first steps chosen on PET-OMat-S v1.0.0, corrected to them), in the DFT code, 4 runs (97 to 98 atoms): 402 to 5,356 s each on 16 vCPUs (AMD EPYC, Intel Xeon).", "r²SCAN+rVV10 points that relax a cluster (first steps chosen on PET-MAD-S v1.6.0, corrected to them), in the DFT code, 3 runs (97 to 98 atoms): 468 to 1,080 s each on 16 vCPUs (AMD EPYC, Intel Xeon, Intel Xeon 6975P-C).", "r²SCAN+rVV10 points that relax a cluster, with the search for lower states (first steps chosen on PET-OMat-S v1.0.0, corrected to them), in the DFT code, 4 runs (97 to 98 atoms): 740 to 4,254 s each on 32 vCPUs (AMD EPYC, AMD EPYC 9755, Intel Xeon).", "r²SCAN+rVV10 points that relax a cluster, with the search for lower states, in the DFT code (98 atoms): 1,636 s on 32 vCPUs (AMD EPYC).", "RPBE points that relax a cluster, with the search for lower states (first steps chosen on PET-OMat-S v1.0.0, corrected to them), in the DFT code, 2 runs (97 to 98 atoms): 499 to 538 s each on 32 vCPUs (AMD EPYC, AMD EPYC 9755).", "PBEsol points that relax a cluster, with the search for lower states (first steps chosen on PET-OMat-S v1.0.0, corrected to them), in the DFT code, 2 runs (97 to 98 atoms): 640 to 750 s each on 32 vCPUs (AMD EPYC 9755, Intel Xeon).", "r²SCAN+rVV10 single points of a cluster lifted off its slab, with the search for lower states, in the DFT code (2 atoms): 380 s on 8 vCPUs (Intel Xeon).", "r²SCAN+rVV10 relaxation of a bulk metal in the DFT code (1 atoms): 9 s on 8 vCPUs (AMD EPYC).", "r²SCAN+rVV10 relaxation of a clean slab (96 atoms): 973 s on 16 vCPUs (AMD EPYC).", "test of whether clusters break a slab's bonds, on the learned potential PET-MAD-S v1.6.0 (100 atoms): 147 s on 4 vCPUs (AMD EPYC).", "test of whether clusters break a slab's bonds, on the learned potential PET-OMat-S v1.0.0 (100 atoms): 88 s on 4 vCPUs (AMD EPYC).", "RPBE relaxation of a bulk metal in the DFT code (1 atoms): 7 s on 8 vCPUs (AMD EPYC).", "RPBE relaxation of a clean slab, 2 runs (96 atoms): 52 to 406 s each on 16 vCPUs (AMD EPYC).", "PBEsol relaxation of a bulk metal in the DFT code (1 atoms): 7 s on 8 vCPUs (AMD EPYC).", "PBEsol relaxation of a clean slab, 2 runs (96 atoms): 48 to 577 s each on 16 vCPUs (AMD EPYC).", "r²SCAN+rVV10 single point of a clean slab, with the search for lower states, in the DFT code (96 atoms): 1,399 s on 16 vCPUs (AMD EPYC).", "r²SCAN+rVV10 states of a free atom in the DFT code (1 atoms): 39 s on 8 vCPUs (AMD EPYC).", "RPBE single point of a clean slab, with the search for lower states, in the DFT code (96 atoms): 519 s on 16 vCPUs (AMD EPYC).", "RPBE states of a free atom in the DFT code (1 atoms): 13 s on 8 vCPUs (AMD EPYC).", "PBEsol single point of a clean slab, with the search for lower states, in the DFT code (96 atoms): 446 s on 16 vCPUs (AMD EPYC).", "PBEsol states of a free atom in the DFT code (1 atoms): 10 s on 8 vCPUs (AMD EPYC)."]}